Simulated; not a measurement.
{"material": "amorphous Si₇₀Mg₃₀ oxynitride with 24% N", "family": "silicate, aluminate and oxynitride glasses", "design": {"Al": 0, "Mg": 30, "Sr": 0, "La": 0, "Y": 0, "Sc": 0, "Ta": 0, "Ti": 0, "nitrogen": 24}, "nominal_atomic_percent": {"Si": 27.8, "Mg": 11.91, "O": 45.82, "N": 14.47}, "method": "One small cell of this glass, which a learned potential quenched from the melt. r²SCAN in the DFT code relaxed the atoms without spin, in a cell whose volume the potential had set, and HSE06 was run on the result. A gap lies between a cell's highest filled and lowest empty levels at Γ, so tail and defect states count. The formation energy is from the elements' crystals and O₂ and N₂ molecules, with no correction. The quench is many orders of magnitude faster than any real melt's, and the glass has no hydrogen or pores, so a deposited film may be denser or lighter. This composition may crystallise, unmix or lose nitrogen when it is really melted.", "check_against_measurements": "None of these values has been checked against measurements.", "atoms_in_the_cell": {"Mg": 10, "N": 12, "O": 38, "Si": 23}, "shows_crystalline_order": false, "formation_energy_ev_per_atom": -2.405, "r2scan_gap_ev": 3.692, "hse06_gap_ev": 4.641, "relaxation": {"converged": true, "steps": 6, "energy_change_ev": -0.092, "largest_force_left_ev_per_angstrom": 0.042}, "structure_from_the_learned_potential": {"cubic_cell_side_angstrom": 10.152, "positions_angstrom": {"Mg": [[9.464, 2.847, 0.453], [4.858, 3.602, 6.957], [0.996, 7.101, 9.861], [2.509, 2.703, 9.252], [3.748, 1.23, 4.818], [7.654, 6.072, 8.019], [6.116, 9.019, 1.498], [7.521, 9.813, 8.604], [0.198, 4.952, 7.985], [0.227, 7.614, 2.586]], "N": [[3.158, 1.855, 2.772], [2.883, 9.427, 4.901], [6.655, 7.912, 7.672], [7.807, 3.244, 4.218], [5.323, 7.881, 0.036], [3.459, 6.815, 3.811], [8.078, 7.988, 5.148], [4.647, 9.495, 2.86], [0.501, 7.65, 4.581], [2.224, 2.555, 5.202], [2.802, 4.343, 2.889], [5.196, 7.704, 5.209]], "O": [[6.594, 9.869, 5.485], [5.635, 5.043, 4.638], [1.011, 9.299, 9.37], [3.859, 7.884, 7.891], [0.988, 1.673, 0.128], [3.853, 5.571, 6.48], [4.504, 5.592, 8.992], [5.474, 3.341, 2.632], [9.214, 5.57, 4.057], [8.922, 0.733, 4.869], [8.736, 7.143, 1.685], [1.574, 3.569, 7.751], [5.438, 10.031, 8.534], [9.251, 6.066, 6.69], [3.697, 3.319, 0.48], [1.749, 6.708, 1.576], [6.636, 4.325, 7.671], [2.487, 9.855, 1.217], [8.792, 4.468, 1.683], [7.597, 2.084, 6.796], [8.894, 3.459, 8.82], [1.161, 8.681, 6.94], [1.911, 6.161, 8.429], [10.105, 9.636, 1.578], [9.878, 2.891, 6.037], [6.855, 5.665, 0.225], [4.189, 2.18, 8.286], [8.647, 1.682, 1.659], [1.371, 1.067, 7.369], [5.238, 2.575, 5.223], [7.757, 9.613, 2.922], [9.379, 6.003, 9.586], [4.793, 0.858, 0.659], [7.643, 9.695, 0.4], [0.329, 3.273, 3.269], [9.168, 10.07, 7.813], [6.659, 2.038, 9.186], [4.365, 5.827, 1.478]], "Si": [[4.065, 8.483, 4.092], [9.058, 4.119, 3.331], [5.262, 6.229, 0.189], [1.247, 2.519, 6.549], [5.265, 8.371, 8.601], [5.164, 1.343, 9.266], [7.498, 3.028, 8.134], [1.557, 8.599, 5.388], [8.531, 0.125, 1.595], [4.523, 6.169, 5.026], [2.987, 5.977, 2.391], [1.101, 0.131, 0.558], [8.419, 5.874, 0.794], [6.051, 3.501, 4.158], [3.434, 6.305, 7.958], [7.942, 9.618, 4.559], [0.563, 9.886, 7.85], [8.519, 2.218, 5.462], [1.944, 3.039, 3.628], [3.752, 0.437, 1.936], [3.919, 3.296, 2.041], [6.575, 8.256, 5.999], [9.31, 6.775, 5.215]]}}, "structure_relaxed_by_dft": {"cubic_cell_side_angstrom": 10.152, "positions_angstrom": {"Mg": [[9.436, 2.799, 0.424], [4.865, 3.603, 6.941], [1.029, 7.119, 9.839], [2.519, 2.69, 9.269], [3.755, 1.23, 4.83], [7.645, 6.068, 8.002], [6.131, 8.967, 1.512], [7.527, 9.803, 8.638], [0.184, 4.956, 7.952], [0.193, 7.568, 2.573]], "N": [[3.169, 1.859, 2.774], [2.876, 9.412, 4.913], [6.664, 7.931, 7.661], [7.817, 3.255, 4.224], [5.324, 7.869, 0.02], [3.457, 6.821, 3.795], [8.088, 7.997, 5.158], [4.667, 9.485, 2.857], [0.526, 7.62, 4.566], [2.24, 2.566, 5.225], [2.806, 4.339, 2.883], [5.2, 7.712, 5.198]], "O": [[6.59, 9.87, 5.466], [5.65, 5.053, 4.626], [1.057, 9.285, 9.375], [3.866, 7.886, 7.862], [0.994, 1.662, 0.139], [3.87, 5.566, 6.463], [4.483, 5.591, 8.978], [5.481, 3.353, 2.625], [9.212, 5.575, 4.038], [8.926, 0.735, 4.898], [8.685, 7.121, 1.691], [1.569, 3.569, 7.772], [5.444, 10.033, 8.529], [9.232, 6.05, 6.674], [3.704, 3.336, 0.483], [1.725, 6.693, 1.57], [6.628, 4.315, 7.687], [2.486, 9.837, 1.26], [8.812, 4.457, 1.664], [7.572, 2.095, 6.782], [8.889, 3.456, 8.805], [1.021, 8.727, 6.905], [1.9, 6.187, 8.37], [10.104, 9.62, 1.572], [9.881, 2.887, 6.064], [6.844, 5.652, 0.214], [4.201, 2.182, 8.292], [8.648, 1.671, 1.673], [1.406, 1.082, 7.392], [5.24, 2.589, 5.209], [7.787, 9.6, 2.939], [9.366, 6.011, 9.574], [4.756, 0.869, 0.65], [7.636, 9.676, 0.428], [0.342, 3.285, 3.292], [9.187, 0.053, 7.954], [6.683, 2.008, 9.194], [4.361, 5.836, 1.476]], "Si": [[4.054, 8.478, 4.081], [9.071, 4.121, 3.32], [5.244, 6.216, 0.175], [1.254, 2.52, 6.564], [5.263, 8.375, 8.589], [5.174, 1.345, 9.271], [7.489, 3.017, 8.137], [1.53, 8.613, 5.389], [8.538, 0.118, 1.614], [4.53, 6.172, 4.998], [2.978, 5.973, 2.388], [1.111, 0.117, 0.574], [8.405, 5.864, 0.782], [6.057, 3.508, 4.151], [3.442, 6.31, 7.928], [7.951, 9.625, 4.571], [0.564, 9.931, 7.884], [8.521, 2.227, 5.474], [1.962, 3.034, 3.64], [3.759, 0.435, 1.949], [3.924, 3.298, 2.043], [6.574, 8.273, 5.992], [9.312, 6.774, 5.207]]}}, "run_times": ["a learned potential's quench at 7 K/ps in LAMMPS, 4 melts to a run, 4 runs (400 to 401 atoms): 3,990 to 4,203 s each on 4 vCPUs (AMD EPYC).", "a learned potential's quench of 6 small cells in LAMMPS (83 atoms): 349 s on 4 vCPUs (AMD EPYC).", "r²SCAN relaxation, 6 runs (81 to 83 atoms): 27 to 75 s each on 16 vCPUs (Intel Xeon).", "r²SCAN single point, 6 runs (81 to 83 atoms): 7 to 14 s each on 16 vCPUs (Intel Xeon).", "HSE06 single point, 6 runs (81 to 83 atoms): 15 to 47 s each on 16 vCPUs (Intel Xeon)."]}